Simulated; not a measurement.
{"series": "Paramagnetic Te on a site of O, at the charge -1, with S = 1/2", "what_changes": "the host or the site, and with them perhaps the atom that holds the spin", "about": "These values are gathered from the members' own records, and the series may have further members that aren't given here. A pair of members is compared in the methods that have both. The methods disagree on it if two put it in opposite orders, each by more than any stated margin, and it's otherwise too close to tell if one is within that margin. Signs are counted likewise. A percentage is null where the mean size is within the margin. Agreement between methods doesn't show that they're right.", "quantities": [{"quantity": "the isotropic hyperfine coupling of ¹²⁵Te, in MHz", "methods_and_checks": ["These are calculated by DFT in VASP, in HSE06, a dielectric-dependent PBE0, r²SCAN and PBEsol, all at HSE06's static structure, with no spin–orbit coupling. Even in the hybrids, a small isotropic part can be off by tens of per cent or more for that reason, as each record's tests on radicals show. Each cell has one k-point. For the same spin density a coupling goes as 1/S. Against measured couplings, HSE06's median error in size was 7% for nuclei other than transition-metal guests' own, which passed our check, and 39% for those, which missed it: d³ and d⁵ ions were too small, and the d⁷ and d⁸ ions of Co, Ni and Cu too large."], "members": [{"member": "Te_O(-1) in monoclinic HfO₂", "note": "on site 2 of O's 2 kinds (3 Hf at a mean 2.08 Å in the crystal)", "HSE06": 85.2, "DD-PBE0": 82.3, "r²SCAN": 64.2, "PBEsol": 58.9}, {"member": "Te_O(-1) in monoclinic ZrO₂", "note": "on site 2 of O's 2 kinds (3 Zr at a mean 2.09 Å in the crystal); a small coupling of Zr is rough; the PAW file's error in its metal's a is large", "HSE06": 83.2, "DD-PBE0": 78.8, "r²SCAN": 59.5, "PBEsol": 56.5}], "agreement": {"margin": 1.0, "all methods": {"on_each_member's_sign": {"agree": 2, "disagree": 0}, "on_each_pair's_order": {"agree": 1, "disagree": 0}}, "DD-PBE0 against HSE06": {"on_each_member's_sign": {"agree": 2, "disagree": 0}, "on_each_pair's_order": {"agree": 1, "disagree": 0}, "mean_difference": -3.65, "mean_absolute_difference_as_percent_of_the_mean_size": 4.3, "mean_absolute_difference_in_changes_between_members_as_percent_of_their_mean_size": 75.0}, "r²SCAN against HSE06": {"on_each_member's_sign": {"agree": 2, "disagree": 0}, "on_each_pair's_order": {"agree": 1, "disagree": 0}, "mean_difference": -22.4, "mean_absolute_difference_as_percent_of_the_mean_size": 26.5, "mean_absolute_difference_in_changes_between_members_as_percent_of_their_mean_size": 135.0}, "PBEsol against HSE06": {"on_each_member's_sign": {"agree": 2, "disagree": 0}, "on_each_pair's_order": {"agree": 1, "disagree": 0}, "mean_difference": -26.5, "mean_absolute_difference_as_percent_of_the_mean_size": 31.5, "mean_absolute_difference_in_changes_between_members_as_percent_of_their_mean_size": 20.0}}}, {"quantity": "the net spin in the space that is nearer to the guest than to any other atom, in electrons", "methods_and_checks": ["These are calculated by DFT in VASP, in HSE06, a dielectric-dependent PBE0, r²SCAN and PBEsol, all at HSE06's static structure, with no spin–orbit coupling. Even in the hybrids, a small isotropic part can be off by tens of per cent or more for that reason, as each record's tests on radicals show. Each cell has one k-point. For the same spin density a coupling goes as 1/S. Against measured couplings, HSE06's median error in size was 7% for nuclei other than transition-metal guests' own, which passed our check, and 39% for those, which missed it: d³ and d⁵ ions were too small, and the d⁷ and d⁸ ions of Co, Ni and Cu too large."], "members": [{"member": "Te_O(-1) in monoclinic HfO₂", "note": "on site 2 of O's 2 kinds (3 Hf at a mean 2.08 Å in the crystal)", "HSE06": 0.01, "DD-PBE0": 0.011, "r²SCAN": 0.01, "PBEsol": 0.012}, {"member": "Te_O(-1) in monoclinic ZrO₂", "note": "on site 2 of O's 2 kinds (3 Zr at a mean 2.09 Å in the crystal); a small coupling of Zr is rough; the PAW file's error in its metal's a is large", "HSE06": 0.009, "DD-PBE0": 0.009, "r²SCAN": 0.008, "PBEsol": 0.011}], "agreement": {"margin": 0.02, "all methods": {"on_each_member's_sign": {"agree": 0, "disagree": 0, "too_close_to_tell": 2}, "on_each_pair's_order": {"agree": 0, "disagree": 0, "too_close_to_tell": 1}}, "DD-PBE0 against HSE06": {"on_each_member's_sign": {"agree": 0, "disagree": 0, "too_close_to_tell": 2}, "on_each_pair's_order": {"agree": 0, "disagree": 0, "too_close_to_tell": 1}, "mean_difference": 0.0005, "mean_absolute_difference_as_percent_of_the_mean_size": null, "mean_absolute_difference_in_changes_between_members_as_percent_of_their_mean_size": null}, "r²SCAN against HSE06": {"on_each_member's_sign": {"agree": 0, "disagree": 0, "too_close_to_tell": 2}, "on_each_pair's_order": {"agree": 0, "disagree": 0, "too_close_to_tell": 1}, "mean_difference": -0.0005, "mean_absolute_difference_as_percent_of_the_mean_size": null, "mean_absolute_difference_in_changes_between_members_as_percent_of_their_mean_size": null}, "PBEsol against HSE06": {"on_each_member's_sign": {"agree": 0, "disagree": 0, "too_close_to_tell": 2}, "on_each_pair's_order": {"agree": 0, "disagree": 0, "too_close_to_tell": 1}, "mean_difference": 0.002, "mean_absolute_difference_as_percent_of_the_mean_size": null, "mean_absolute_difference_in_changes_between_members_as_percent_of_their_mean_size": null}}}]}